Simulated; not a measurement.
{"formula": "Ra2Sn", "space_group": "Fm-3m", "property": "Bader charges", "method": {"name": "r²SCAN, with Bader's analysis of the density", "program": "our DFT code", "known_error": "In our tests on over 100 crystals, our DFT code's and VASP's mean charges of an element differed by 0.01 e in the median, and by about 0.3 e at most, in perchlorates, where our DFT code's match a calculation with all the electrons."}, "notes": ["A Bader charge is not an oxidation state: in a salt it's usually smaller, and in an alloy it also counts how the atoms share the space.", "Our own script averages the atoms' charges, and gives any maximum of the density on a bond between two like atoms of a non-metal or metalloid to those atoms.", "The values leave out spin–orbit coupling.", "The remaining notes are on the crystal's structure and ground state.", "Nearly all the compounds of Ra from which the hull is built are copies of like elements' compounds, so a missing competing phase is likelier than usual."], "caution": "The crystal's structure or ground state is in some doubt; see the notes after the results.", "structure": {"cell": {"a": 8.656}, "sites": [["Ra", "8c", 0.25, 0.25, 0.25], ["Sn", "4a", 0, 0, 0]], "relaxed_in": "r²SCAN", "starting_structure": "a guess, made by putting other elements into another crystal's structure, with its cell estimated from like compounds, by learned potentials and a fit to DFT's volumes"}, "values": {"mean_charges_e": {"Ra": 1.14, "Sn": -2.29}, "mean_basin_volumes_Å3": {"Ra": 43.6, "Sn": 74.1}}, "ground_state": {"method": "r²SCAN", "program": "our DFT code", "energy_above_hull_meV_per_atom": 32, "magnetic_order": "none"}, "notes_on_the_results": {"notes": ["The remaining notes are on the crystal's structure and ground state.", "The crystal lies 32 meV per atom above another structure of this formula, one built by analogy with a form of Ba₂Sn, in space group Pnma.", "In r²SCAN, a gap as narrow as this crystal's is often half the real one, or less."]}, "run_times": {"this_property": ["Our DFT code, r²SCAN single point with Bader charges (3 atoms, 6×6×6 k-mesh): 6 s on 4 vCPUs (AMD EPYC)."]}}